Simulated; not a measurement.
{"formula": "LuB12H12", "space_group": "C2/c", "property": "effective masses", "method": {"name": "r²SCAN without spin–orbit coupling or phonons, as the bare bands' conductivity masses, averaged over each edge's carriers at 300 K", "program": "The DFT code and BoltzTraP2 26.3.1", "known_error": "We have no test on magnets or on bands as narrow as its holes', whose masses depend strongly on the functional, and whose real carriers often hop as small polarons."}, "notes": ["The layers lie in the ab plane.", "A carrier's mass is the harmonic mean over directions.", "The distance to the next band is the least at one k-point, among the states within 0.1 eV of the edge.", "The moments are held in their order, which a real crystal may have lost at 300 K. Another order, even of nearly the same energy, can halve or double a heavy mass.", "Values are capped at 50 mₑ. A heavier mass is only rough, and the interpolation's noise can make it far too light.", "Coordinates of k are in the reciprocal axes of the conventional cell.", "The remaining notes are on the crystal's structure and ground state.", "r²SCAN can choose the wrong magnetic order, or give one to a crystal that really has none."], "caution": "The crystal's structure or ground state is in some doubt; see the notes after the results.", "values": {"electron_mass_mₑ": 1.4, "electron_masses_by_direction_mₑ": {"along b": 1.2, "at 10° from the normal to the bc plane": 1.2, "at 10° from c": 2.2}, "electron_mass_within_layers_mₑ": 1.2, "electron_density_of_states_mass_mₑ": 1.2, "effective_density_of_conduction_states_at_300_K_per_cm3": 3.4e+19, "conduction_bottom_at": "zone-boundary point k = (0, 0, 0.5)", "distance_to_the_next_conduction_band_of_its_spin_eV": 0.14, "hole_mass_mₑ": 4.7, "hole_masses_by_direction_mₑ": {"along a": 1.7, "along b": 24, "normal to the ab plane": "over 50"}, "hole_mass_within_layers_mₑ": 3.2, "hole_density_of_states_mass_mₑ": 8.2, "effective_density_of_valence_states_at_300_K_per_cm3": 5.9e+20, "valence_top_at": "near k = (0.57, 0, −0.01)", "distance_to_the_next_valence_band_of_its_spin_eV": "over 3"}, "structure": {"cell": {"a": 6.569, "b": 12.151, "c": 12.526, "beta": 91.61}, "sites": [["Lu", "4e", 0, 0.1944, 0.25], ["B", "8f", 0.0422, 0.1386, 0.8857], ["B", "8f", 0.0881, 0.0211, 0.8045], ["B", "8f", 0.09, 0.2565, 0.8046], ["B", "8f", 0.1616, 0.211, 0.6767], ["B", "8f", 0.1648, 0.0655, 0.6751], ["B", "8f", 0.2416, 0.1385, 0.7932], ["H", "8f", 0.0749, 0.1392, -0.0206], ["H", "8f", 0.0857, 0.3585, 0.1717], ["H", "8f", 0.155, 0.0614, 0.3468], ["H", "8f", 0.1652, 0.3386, 0.8426], ["H", "8f", 0.2176, 0.4841, 0.3765], ["H", "8f", 0.2166, 0.2398, 0.3782]], "relaxed_in": "r²SCAN", "starting_structure": "a guess, made by putting other elements into another crystal's structure, and relaxing or resizing it with learned potentials"}, "ground_state": {"method": "r²SCAN", "program": "dft", "energy_above_hull_meV_per_atom": 0, "magnetic_order": "antiferromagnetic"}, "notes_on_the_results": {"notes": ["Holes, whose edge lies at a point near k = (0.57, 0, −0.01): 1.71 mₑ along a, 24.2 along b and 130 normal to the ab plane, with a harmonic mean of 4.73. Within the layers the mass runs from 1.71 mₑ along a to 24.2 along b, with a harmonic mean of 3.19. Their density-of-states mass, with all bands and valleys, is 8.24 mₑ. At the edge's own wavevector, the next band of its spin lies 4.62 eV lower. Among the states within 0.1 eV of the edge, that vertical distance falls to about 4.49 eV.", "The remaining notes are on the crystal's structure and ground state.", "The crystal's relaxation moved far from the starting structure.", "Where a spin is spread over several atoms, as here, the gap in r²SCAN was typically about half of HSE06's in our tests."]}, "run_times": {"this_property": ["r²SCAN single point with band energies, 6 runs (50 atoms, 108 k-points, spin-polarised): from 48 s (bands at 39 k-points) to 5.1 min (bands at 320 k-points) on 16 vCPUs (Intel Xeon), summing to 16 min.", "BoltzTraP2, band interpolation and Boltzmann transport (50 atoms, 10 bands, 513 irreducible k-points): 5 s on 4 vCPUs (Intel Xeon).", "Together these used 4.3 vCPU-hours."]}}